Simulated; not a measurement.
{"formula": "GaHf5S8", "space_group": "C2/m", "property": "Bader charges", "method": {"name": "r²SCAN, with Bader's analysis of the density", "program": "our DFT code", "known_error": "In our tests on over 100 crystals, our DFT code's and VASP's mean charges of an element differed by 0.01 e in the median, and by about 0.3 e at most, in perchlorates, where our DFT code's match a calculation with all the electrons."}, "notes": ["Sites are numbered by element in the order of the structure's list, and are given only where an element's atoms differ by 0.05 e or more.", "A Bader charge is not an oxidation state: in a salt it's usually smaller, and in an alloy it also counts how the atoms share the space.", "Our own script averages the atoms' charges, and gives any maximum of the density on a bond between two like atoms of a non-metal or metalloid to those atoms.", "Electrons between the atoms, as in an electride, count as an atom's unless the density has a maximum there.", "The values leave out spin–orbit coupling."], "values": {"mean_charges_e": {"Ga": 0.59, "Hf": 1.96, "S": -1.3}, "charges_of_unlike_sites_e": {"Hf1": 2.06, "Hf2": 1.91, "Hf3": 1.95, "S1": -1.29, "S2": -1.45, "S3": -1.24, "S4": -1.22}, "mean_basin_volumes_Å3": {"Ga": 28.8, "Hf": 12.8, "S": 25.6}}, "structure": {"cell": {"a": 18.382, "b": 3.553, "c": 9.396, "beta": 104.16}, "sites": [["Ga", "2a", 0, 0, 0], ["Hf", "2d", 0, 0.5, 0.5], ["Hf", "4i", 0.1672, 0, 0.4924], ["Hf", "4i", 0.2061, 0, 0.8502], ["S", "4i", 0.0763, 0, 0.6642], ["S", "4i", 0.2585, 0, 0.3258], ["S", "4i", 0.3398, 0, 0.0016], ["S", "4i", 0.4106, 0, 0.6691]], "relaxed_in": "r²SCAN", "starting_structure": "a guess, made by putting other elements into a known structure and scaling its cell"}, "ground_state": {"method": "r²SCAN", "program": "our DFT code", "energy_above_hull_meV_per_atom": 121, "magnetic_order": "none"}, "run_times": {"this_property": ["Our DFT code, r²SCAN single point with Bader charges (14 atoms, 360 k-points): 24 s on 16 vCPUs (Intel Xeon)."]}}